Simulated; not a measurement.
{"series": "Competing phases: perovskite BaTiO₃ with n times 1 Zr for Ti, with its cations in a quasi-random order, stress-free", "what_changes": "the share", "about": "These values are gathered from the members' own records, and the series may have further members that aren't given here. A pair of members is compared in the methods that have both. The methods disagree on it if two put it in opposite orders, each by more than any stated margin, and it's otherwise too close to tell if one is within that margin. Signs are counted likewise. A percentage is null where the mean size is within the margin. Agreement between methods doesn't show that they're right.", "quantities": [{"quantity": "its energy over the compounds into which it could split, in meV per formula unit", "methods_and_checks": ["DFT in VASP at 0 K, in small ordered cells, from structures that the learned potential PET-MAD proposed. Each functional has its own relaxations, but for HSE06, which is on the r²SCAN+rVV10 structures. For such cells it has no check against measurements. A doped cell is one arrangement in one shape of cell, either of which can decide the sign of a change."], "members": [{"member": "n = 1 in 8 formula units, Ba₈Ti₇ZrO₂₄", "r²SCAN+rVV10": 5.0, "PBEsol": 7.2, "LDA": 12.9, "HSE06": 1.3}, {"member": "n = 2 in 8 formula units, Ba₈Ti₆Zr₂O₂₄", "note": "As the cell repeats, its added Zr atoms form endless rows of sites under 4 Å apart.", "r²SCAN+rVV10": 17.6, "PBEsol": 21.0, "LDA": 34.0, "HSE06": 7.2}, {"member": "n = 3 in 8 formula units, Ba₈Ti₅Zr₃O₂₄", "note": "As the cell repeats, its added Zr atoms form endless sheets of sites under 4 Å apart.", "r²SCAN+rVV10": 28.9, "PBEsol": 33.1, "LDA": 46.9, "HSE06": 19.5}, {"member": "n = 4 in 8 formula units, Ba₈Ti₄Zr₄O₂₄", "note": "As the cell repeats, its added Zr atoms form an endless network of sites under 4 Å apart.", "r²SCAN+rVV10": 34.8, "PBEsol": 39.4, "LDA": 51.1, "HSE06": 27.4}, {"member": "n = 5 in 8 formula units, Ba₈Ti₃Zr₅O₂₄", "note": "As the cell repeats, its remaining Ti atoms form endless sheets of sites under 4 Å apart.", "r²SCAN+rVV10": 34.1, "PBEsol": 37.1, "LDA": 45.8, "HSE06": 26.0}, {"member": "n = 6 in 8 formula units, Ba₈Ti₂Zr₆O₂₄", "note": "As the cell repeats, its remaining Ti atoms form endless rows of sites under 4 Å apart.", "r²SCAN+rVV10": 29.8, "PBEsol": 32.4, "LDA": 39.1, "HSE06": 23.4}, {"member": "n = 7 in 8 formula units, Ba₈TiZr₇O₂₄", "r²SCAN+rVV10": 27.8, "PBEsol": 29.0, "LDA": 30.4, "HSE06": 26.6}], "agreement": {"margin": 1.5, "all methods": {"on_each_member's_sign": {"agree": 6, "disagree": 0, "too_close_to_tell": 1}, "on_each_pair's_order": {"agree": 13, "disagree": 4, "too_close_to_tell": 4}}, "PBEsol against r²SCAN+rVV10": {"on_each_member's_sign": {"agree": 7, "disagree": 0}, "on_each_pair's_order": {"agree": 18, "disagree": 0, "too_close_to_tell": 3}, "mean_difference": 3.03, "mean_absolute_difference_as_percent_of_the_mean_size": 11.9, "mean_absolute_difference_in_changes_between_members_as_percent_of_their_mean_size": 12.1}, "LDA against r²SCAN+rVV10": {"on_each_member's_sign": {"agree": 7, "disagree": 0}, "on_each_pair's_order": {"agree": 16, "disagree": 1, "too_close_to_tell": 4}, "mean_difference": 11.7, "mean_absolute_difference_as_percent_of_the_mean_size": 46.2, "mean_absolute_difference_in_changes_between_members_as_percent_of_their_mean_size": 56.4}, "HSE06 against r²SCAN+rVV10": {"on_each_member's_sign": {"agree": 6, "disagree": 0, "too_close_to_tell": 1}, "on_each_pair's_order": {"agree": 15, "disagree": 1, "too_close_to_tell": 5}, "mean_difference": -6.66, "mean_absolute_difference_as_percent_of_the_mean_size": 26.2, "mean_absolute_difference_in_changes_between_members_as_percent_of_their_mean_size": 32.7}}}]}